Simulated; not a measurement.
{"material": "Fm-3m CaF₂(110) on Pnma Sb₂S₃(100)", "family": "junctions of semiconductors and insulators", "design": {"substrate": "Sb2S3", "film": "CaF2", "fit": 1}, "method": "One abrupt interface between two stoichiometric slabs in vacuum, at 0 K, with the film strained to the substrate. Indices are on the axes of each space group's standard setting. Each crystal was relaxed beforehand in r²SCAN+rVV10 in VASP. The learned potential PET-MAD ranked its faces and endings, and with D3 chose the arrangement, and but for magnetic metals and some other magnets set the film's thinning and inner displacements and each slab's far face, which DFT holds as they are. r²SCAN+rVV10 in our DFT code (PAW, 480 eV, dipole correction) relaxed up to 6 Å on each side of the interface, and the same atoms of each slab alone, for up to three pairs of endings. The values are those of the pair with the highest work of separation less the cost of its two cuts, which is the potential's less what the bare slabs gain in DFT. Band edges are those of the unstrained bulk crystals in HSE06, plus any spin–orbit shift from r²SCAN in VASP, lined up by the atoms' potentials in each slab's middle, and followed to the interface along any field there.", "check_against_measurements": {"summary": "The valence offsets were compared with published measurements on 103 pairs, whatever face was measured, and the conduction offsets on 40, many of them derived from measured gaps. They were 0.91 and 0.93 eV off (root mean square). Half of the valence offsets were within 0.38 eV, but 19 missed by over 1 eV, and the worst by 3.9 eV. Sorted afterwards, those with a face that is said to be made neutral by a partly filled plane, or with a warning of a field, did no better than predicting no change, and those with a gap of over 6 eV were about 1.2 eV off. The work and the dipole are unchecked. About a fifth of the library was added after this comparison: most of its magnets, ordered alloys and semimetals, every crystal of over 24 atoms, and those with Pr, Nd or a noble gas.", "properties": {"valence offset": {"bar": "missed, with a mean error in a change of 0.92 eV, against a bar of 0.35 and 1.76 for predicting no change", "least_change_taken_as_resolved": "0.95 eV"}, "conduction offset": {"bar": "missed, with a mean error in a change of 0.70 eV, against a bar of 0.35 and 1.42 for predicting no change", "least_change_taken_as_resolved": "0.95 eV"}}}, "known_limit": "Our DFT code often warns that a k-mesh, which is shifted off Γ, lacks the crystal's symmetry. For 107 bulk crystals with that warning, the HSE06 gaps were within 0.1 eV of VASP's. Its effect on the slabs is untested.", "warnings": ["Nothing tests how far the two crystals would react in time, or whether this interface could be grown. Other faces, endings or oxygen contents can give very different values."], "substrate": {"formula": "Sb2S3", "space_group": "Pnma", "lattice_lengths_A": [11.443, 3.839, 11.22], "face": "(100)", "cells_in_the_ending": 1, "outer_planes_before_relaxing": "S, SbS at 0.8 Å, SbS at 1.9 Å, SbS at 2.8 Å", "on_the_relaxed_bare_face": "each element's outermost atom lies at a depth of 0.0 Å for S and 0.7 Å for Sb", "hse06_gap_eV": 1.78, "r2scan_rvv10_gap_without_spin_orbit_coupling_eV": 1.47, "spin_orbit_coupling_included": true, "bare_ionisation_energy_eV": 5.78, "bare_electron_affinity_eV": 4.0}, "film": {"formula": "CaF2", "space_group": "Fm-3m", "lattice_lengths_A": [5.427, 5.427, 5.427], "face": "(110)", "cells_in_the_ending": 1, "outer_planes_before_relaxing": "CaF₂, CaF₂ at 1.9 Å", "on_the_relaxed_bare_face": "each element's outermost atom lies at a depth of 0.0 Å for F and 0.2 Å for Ca", "note": "The lattice lengths are the unstrained crystal's, and the bare levels the strained film's.", "hse06_gap_eV": 9.49, "r2scan_rvv10_gap_without_spin_orbit_coupling_eV": 7.94, "spin_orbit_coupling_included": false, "bare_ionisation_energy_eV": 8.87, "bare_electron_affinity_eV": -0.62}, "fit": "2 cells of CaF₂(110) on 1 of Sb₂S₃(100), with [1-10] along [010], in 43.1 Å² and 100 atoms; the film is strained by +3.4% and +0.0% in the plane and −1.2% along its normal", "values": {"valence_offset_eV": -3.6, "conduction_offset_eV": 4.11, "work_of_separation_J_per_m2": 0.28, "shortest_distance_across_A": 2.81, "interface_dipole_eV": -0.51, "alignment": "straddling (type I), with the lower conduction edge in Sb₂S₃ and the higher valence edge in Sb₂S₃"}, "standard_errors": {}, "definitions": {"valence_offset_eV": "The film's valence edge less the substrate's.", "conduction_offset_eV": "The film's conduction edge less the substrate's.", "work_of_separation_J_per_m2": "The energy to part the interface into two relaxed slabs, with the film still strained.", "shortest_distance_across_A": "The shortest distance between an atom of the substrate and one of the film.", "interface_dipole_eV": "How far joining raises the film's levels against the substrate's, from where a common vacuum level puts them."}, "search": ["the learned potential PET-MAD, with D3's dispersion, relaxed 32 placings, and has a work of separation of 0.33 J/m² for this one", "Sb₂S₃ ends, before relaxing and in one cell of its face, in S, SbS at 0.8 Å, SbS at 1.9 Å, SbS at 2.8 Å", "CaF₂ ends, before relaxing and in one cell of its face, in CaF₂, CaF₂ at 1.9 Å"], "other_endings": [], "bonding": "shortest distance across 2.81 Å (Ca–S, the film's atom first); contacts within 1.17 times their covalent radii and 0.7 Å of both atoms' shortest: Ca–S 2.3 per nm² at 2.81 Å", "structure": {"cell_A": [[3.839, 0.0, 0.0], [0.0, 11.22, 0.0], [0.0, 0.0, 56.0]], "symbols": "S Sb S S Sb Sb S S Sb S S Sb S S Sb Sb S S Sb S S Sb S S Sb Sb S S Sb S S Sb S S Sb Sb S S Sb S Ca F F Ca F F Ca F F Ca F F Ca F F Ca F F Ca F F Ca F F Ca F F Ca F F Ca F F Ca F F Ca F F Ca F F Ca F F Ca F F Ca F F Ca F F Ca F F Ca F F", "substrate_atoms": 40, "positions_from_the_learned_potential_A": [[0.95, 2.08, 7.37], [2.87, 0.43, 8.06], [2.87, 4.95, 8.11], [0.96, 9.77, 9.19], [0.95, 3.83, 9.3], [2.87, 7.6, 10.05], [2.87, 1.31, 10.33], [0.95, 6.25, 11.08], [0.95, 10.8, 11.42], [2.87, 9.02, 12.1], [0.96, 3.47, 13.1], [2.88, 5.22, 13.75], [2.88, 0.68, 14.03], [0.96, 6.98, 14.87], [0.96, 1.95, 15.12], [2.88, 9.27, 15.78], [2.88, 4.24, 16.02], [0.96, 10.54, 16.87], [0.96, 6.0, 17.14], [2.88, 7.75, 17.79], [0.96, 2.14, 18.82], [2.88, 0.39, 19.48], [2.88, 4.93, 19.75], [0.96, 9.85, 20.6], [0.96, 3.66, 20.84], [2.88, 7.56, 21.5], [2.88, 1.37, 21.74], [0.96, 6.29, 22.59], [0.96, 10.83, 22.86], [2.88, 9.08, 23.51], [0.97, 3.42, 24.53], [2.89, 5.24, 25.28], [2.89, 0.69, 25.49], [0.96, 6.8, 26.38], [0.97, 2.13, 26.61], [2.89, 9.71, 26.96], [2.89, 4.05, 27.46], [0.97, 10.56, 28.36], [0.96, 6.11, 28.79], [2.88, 7.75, 29.02], [0.96, 10.93, 48.43], [2.88, 9.62, 48.63], [2.88, 1.02, 48.62], [2.88, 2.51, 46.8], [0.96, 1.13, 46.69], [0.96, 9.51, 46.69], [0.96, 10.93, 44.79], [2.88, 9.53, 44.83], [2.88, 1.11, 44.83], [2.88, 2.52, 42.92], [0.96, 1.12, 42.92], [0.96, 9.52, 42.93], [0.96, 10.93, 41.03], [2.88, 9.54, 41.03], [2.88, 1.1, 41.03], [2.88, 2.52, 39.14], [0.96, 1.12, 39.13], [0.96, 9.52, 39.14], [0.96, 10.93, 37.24], [2.88, 9.54, 37.24], [2.88, 1.1, 37.24], [2.88, 2.52, 35.38], [0.96, 1.13, 35.33], [0.96, 9.51, 35.36], [0.96, 10.95, 33.41], [2.88, 9.59, 33.55], [2.88, 1.13, 33.46], [2.88, 2.48, 31.67], [0.96, 1.2, 31.51], [0.96, 9.43, 31.67], [0.96, 5.32, 48.43], [2.88, 4.01, 48.63], [2.88, 6.63, 48.62], [2.88, 8.12, 46.8], [0.96, 6.74, 46.69], [0.96, 3.9, 46.69], [0.96, 5.32, 44.79], [2.88, 3.92, 44.83], [2.88, 6.72, 44.83], [2.88, 8.12, 42.92], [0.96, 6.73, 42.92], [0.96, 3.91, 42.93], [0.96, 5.32, 41.03], [2.88, 3.93, 41.03], [2.88, 6.71, 41.03], [2.88, 8.12, 39.14], [0.96, 6.73, 39.13], [0.96, 3.91, 39.14], [0.96, 5.32, 37.24], [2.88, 3.93, 37.24], [2.88, 6.71, 37.24], [2.88, 8.13, 35.39], [0.96, 6.71, 35.3], [0.96, 3.92, 35.3], [0.96, 5.3, 33.34], [2.88, 3.92, 33.4], [2.88, 6.7, 33.44], [2.88, 8.2, 31.78], [0.96, 6.74, 31.42], [0.96, 3.84, 31.41]], "relaxed_positions_A": [[0.95, 2.08, 7.37], [2.87, 0.43, 8.06], [2.87, 4.95, 8.11], [0.96, 9.77, 9.19], [0.95, 3.83, 9.3], [2.87, 7.6, 10.05], [2.87, 1.31, 10.33], [0.95, 6.25, 11.08], [0.95, 10.8, 11.42], [2.87, 9.02, 12.1], [0.96, 3.47, 13.1], [2.88, 5.22, 13.75], [2.88, 0.68, 14.03], [0.96, 6.98, 14.87], [0.96, 1.95, 15.12], [2.88, 9.27, 15.78], [2.88, 4.24, 16.02], [0.96, 10.54, 16.87], [0.96, 6.0, 17.14], [2.88, 7.75, 17.79], [0.96, 2.14, 18.82], [2.88, 0.39, 19.48], [2.88, 4.93, 19.75], [0.96, 9.85, 20.6], [0.96, 3.66, 20.84], [2.88, 7.56, 21.5], [2.88, 1.37, 21.74], [0.96, 6.29, 22.59], [0.96, 10.83, 22.86], [2.88, 9.08, 23.51], [0.96, 3.4, 24.5], [2.89, 5.22, 25.2], [2.88, 0.66, 25.5], [0.96, 6.83, 26.31], [0.96, 2.07, 26.58], [2.88, 9.6, 27.02], [2.88, 4.1, 27.42], [0.96, 10.53, 28.36], [0.96, 6.07, 28.67], [2.88, 7.74, 29.03], [0.96, 10.95, 48.45], [2.88, 9.65, 48.65], [2.88, 1.04, 48.64], [2.88, 2.54, 46.82], [0.96, 1.15, 46.7], [0.96, 9.54, 46.7], [0.96, 10.95, 44.81], [2.88, 9.55, 44.85], [2.88, 1.13, 44.84], [2.88, 2.54, 42.94], [0.96, 1.14, 42.94], [0.96, 9.54, 42.94], [0.96, 10.95, 41.05], [2.88, 9.56, 41.05], [2.88, 1.13, 41.05], [2.88, 2.54, 39.15], [0.96, 1.14, 39.15], [0.96, 9.54, 39.15], [0.96, 10.95, 37.26], [2.88, 9.56, 37.26], [2.88, 1.13, 37.26], [2.88, 2.54, 35.39], [0.96, 1.15, 35.37], [0.96, 9.54, 35.39], [0.96, 10.97, 33.42], [2.88, 9.61, 33.57], [2.88, 1.15, 33.49], [2.88, 2.52, 31.71], [0.96, 1.23, 31.58], [0.96, 9.45, 31.71], [0.96, 5.34, 48.45], [2.88, 4.04, 48.65], [2.88, 6.65, 48.64], [2.88, 8.15, 46.82], [0.96, 6.76, 46.7], [0.96, 3.92, 46.7], [0.96, 5.34, 44.81], [2.88, 3.94, 44.85], [2.88, 6.74, 44.84], [2.88, 8.15, 42.94], [0.96, 6.75, 42.94], [0.96, 3.93, 42.94], [0.96, 5.34, 41.05], [2.88, 3.95, 41.05], [2.88, 6.74, 41.05], [2.88, 8.15, 39.15], [0.96, 6.75, 39.15], [0.96, 3.93, 39.15], [0.96, 5.34, 37.26], [2.88, 3.95, 37.26], [2.88, 6.74, 37.26], [2.88, 8.15, 35.41], [0.96, 6.74, 35.35], [0.96, 3.94, 35.34], [0.96, 5.34, 33.37], [2.88, 3.95, 33.45], [2.88, 6.72, 33.5], [2.88, 8.2, 31.8], [0.96, 6.78, 31.53], [0.96, 3.87, 31.48]], "largest_force_eV_per_A": 0.033}, "run_times": ["structure search with the learned potential PET-MAD and D3 (100 atoms): 216 s on 16 vCPUs (Intel Xeon).", "r²SCAN+rVV10 potentials and edges of a bulk crystal in our DFT code, 2 runs (3 to 20 atoms): 6 to 9 s each on 16 vCPUs (AMD EPYC, Intel Xeon).", "HSE06 band edges of a bulk crystal in our DFT code, 2 runs (3 to 20 atoms): 5 to 18 s each on 16 vCPUs (AMD EPYC, Intel Xeon).", "r²SCAN+rVV10 relaxation of a slab in our DFT code, 3 runs (40 to 100 atoms): 27 to 348 s each on 16 vCPUs (AMD EPYC).", "r²SCAN+rVV10 single point of a slab in our DFT code, 3 runs (40 to 100 atoms): 23 to 81 s each on 16 vCPUs (AMD EPYC, Intel Xeon)."]}